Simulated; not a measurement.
{"formula": "CsAlH", "space_group": "R-3m", "property": "Bader charges", "method": {"name": "r²SCAN+rVV10, with Bader's analysis of the density", "program": "our DFT code", "known_error": "In our tests on over 100 crystals, our DFT code's and VASP's mean charges of an element differed by 0.01 e in the median, and by about 0.3 e at most, in perchlorates, where our DFT code's match a calculation with all the electrons."}, "notes": ["A Bader charge is not an oxidation state: in a salt it's usually smaller, and in an alloy it also counts how the atoms share the space.", "Our own script averages the atoms' charges, and gives any maximum of the density on a bond between two like atoms of a non-metal or metalloid to those atoms."], "caution": "The crystal's structure or ground state is in some doubt; see the notes after the results.", "values": {"mean_charges_e": {"Cs": 0.68, "Al": 0.15, "H": -0.83}, "mean_basin_volumes_Å3": {"Cs": 38.9, "Al": 26.3, "H": 13.3}}, "structure": {"cell": {"a": 4.938, "c": 22.882}, "sites": [["Cs", "6c", 0, 0, 0.1044], ["Al", "6c", 0, 0, 0.324], ["H", "6c", 0, 0, 0.2492]], "relaxed_in": "r²SCAN+rVV10", "starting_structure": "a guess, made by putting other elements into a known structure and scaling its cell"}, "ground_state": {"method": "r²SCAN+rVV10", "program": "our DFT code", "energy_above_hull_meV_per_atom": 62, "magnetic_order": "none"}, "notes_on_the_results": {"notes": ["The basins leave out 3% of the cell, where the density is under 0.001 electrons per bohr³.", "The remaining notes are on the crystal's structure and ground state.", "In r²SCAN+rVV10, a gap as narrow as this crystal's is often half the real one, or less."]}, "run_times": {"this_property": ["Our DFT code, r²SCAN+rVV10 single point with Bader charges (6 atoms, 256 k-points): 14 s on 4 vCPUs (Intel Xeon)."]}}